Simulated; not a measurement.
{"series": "The size of Mg on a site of Ga in crystals with a gap, at the charge -1", "what_changes": "the host", "about": "These values are gathered from the members' own records, and the series may have further members that aren't given here. A pair of members is compared in the methods that have both. The methods disagree on it if two put it in opposite orders, each by more than any stated margin, and it's otherwise too close to tell if one is within that margin. Signs are counted likewise. A percentage is null where the mean size is within the margin. Agreement between methods doesn't show that they're right.", "quantities": [{"quantity": "the relaxation volume with the Fermi level tied to the valence band's edge, in Å³", "methods_and_checks": ["Plane-wave PAW DFT, from supercells' stresses, with each method on its own lattice. Against measurements, and as a share of their mean size, HSE06 missed the volumes of 12 dopants in Si, Ge, GaAs and diamond by 20% on average, the pressure shifts of 16 levels in Si, Ge, GaAs and InP by 19%, and the traceless dipoles of 6 defects in Si and diamond by 26%, with every clear sign right. Most of those levels' shifts are largely the band's own. No other host was checked, and so no oxide or nitride."], "members": [{"member": "wurtzite GaN", "HSE06": 3.1, "DD-r²SCAN": 3.1, "r²SCAN": 2.9}, {"member": "zinc-blende GaAs", "HSE06": 7.0, "DD-r²SCAN": 7.1, "r²SCAN": 6.9}, {"member": "zinc-blende GaP", "HSE06": 6.8, "DD-r²SCAN": 7.1, "r²SCAN": 7.0}, {"member": "β-Ga2O3", "HSE06": 3.2, "DD-r²SCAN": 3.0, "r²SCAN": 3.1, "HSEsol": 3.0}], "agreement": {"margin": 0.7, "all methods": {"on_each_member's_sign": {"agree": 4, "disagree": 0}, "on_each_pair's_order": {"agree": 4, "disagree": 0, "too_close_to_tell": 2}}, "DD-r²SCAN against HSE06": {"on_each_member's_sign": {"agree": 4, "disagree": 0}, "on_each_pair's_order": {"agree": 4, "disagree": 0, "too_close_to_tell": 2}, "mean_difference": 0.05, "mean_absolute_difference_as_percent_of_the_mean_size": 3.0, "mean_absolute_difference_in_changes_between_members_as_percent_of_their_mean_size": 10.5}, "r²SCAN against HSE06": {"on_each_member's_sign": {"agree": 4, "disagree": 0}, "on_each_pair's_order": {"agree": 4, "disagree": 0, "too_close_to_tell": 2}, "mean_difference": -0.05, "mean_absolute_difference_as_percent_of_the_mean_size": 3.0, "mean_absolute_difference_in_changes_between_members_as_percent_of_their_mean_size": 7.8}}}]}